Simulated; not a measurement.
{"title": "Diffusion of Na through V₂AlC, as an interstitial", "series": ["Guests in V₂AlC, between the sites", "Na in conducting carbides, between the sites"], "method": "Plane-wave PAW DFT in our DFT code, in a neutral periodic cell of the ideal crystal, of fixed size, at 0 K, with no zero-point energy or spin–orbit coupling. The learned potential PET-OMat-S 1.0 proposed starting structures, and gives none of the values. r²SCAN relaxed them with quicker settings: a 2×2×2 k-mesh, a smearing of 0.2 eV, coarser grids, larger cores for a host's late metals, and plane waves that fade out around 390 eV. r²SCAN's energies are single points at those structures, on a 6×6×5 mesh (interpolated from a coarser one) with that cutoff at 390 eV and a search for lower electronic and magnetic states, and are extrapolated from a smearing of 0.1 eV to none. PBEsol, RPBE and optB86b-vdW gave single points on the coarse mesh, with spin only where r²SCAN has moments and with those structures stretched to each one's own lattice, and take r²SCAN's correction for the mesh.", "search": "The potential found 20 forms and tried 80 paths between them. r²SCAN then made 14 relaxations, screened the saddles that could matter by single points, and made 14 climbing-image elastic bands, from bent starts. No saddle's vibrations were calculated. The search lets the guest push out a host atom that stays near, but adds no other defect to the ideal crystal. This is diffusion through the perfect lattice, while in a real film grain boundaries are often much faster.", "definitions": "The migration barrier is the highest saddle of the lowest path found on which the guest can travel without end, over the defect's lowest form. The highest saddle over the guest's own element is the solution energy plus the barrier. The guest comes from body-centred cubic Na. The host's formation energy takes its carbon from diamond. A relaxation volume is by how much the defect would swell the crystal at a fixed shape (which the bulk modulus also assumes), and directions are on the conventional cell's three axes.", "known_errors": "Interstitials' barriers in compounds haven't been checked against measurements. In tests, a final mesh 1.6 times as dense moved 9 barriers by 0.01 eV on average (0.4% of their size, and 0.03 eV at most), and 21 vacancies' formation energies by 0.03 eV on average (1.4% of their size, and 0.13 eV at most). Cells of twice the size moved 14 barriers by 0.09 eV on average (3.0% of their size, and 0.39 eV at most), and 12 vacancies' formation energies by 0.07 eV on average (2.3% of their size, and 0.29 eV at most). VASP in our DFT code's place moved 7 barriers by 0.01 eV on average (0.3% of their size, and 0.02 eV at most), and 4 vacancies' formation energies by 0.01 eV on average (0.3% of their size, and 0.02 eV at most). The search can miss a lower path or form. Of 53 routes that a test searched again, twice as hard and with other potentials, 4 ended with a saddle or a resting form over 0.1 eV lower, and 2 with one that much higher, by up to 23% of the barrier. ", "host": {"name": "V₂AlC", "structure": "layered MAX phase", "space_group": "P6_3/mmc (194)", "r²SCAN lattice constants, Å": [2.886, 2.886, 13.119], "r²SCAN bulk modulus, GPa": 185, "supercell": "128 sites, at least 11.54 Å from their images", "formation energy, eV per atom": {"r²SCAN": -0.62, "PBEsol": -0.58, "RPBE": -0.56, "optB86b-vdW": -0.57}}, "values": {"migration barrier, eV": {"r²SCAN": 0.19, "PBEsol": 0.14, "RPBE": 0.22, "optB86b-vdW": 0.14}, "solution energy, eV": {"r²SCAN": 6.41, "PBEsol": 6.31, "RPBE": 6.11, "optB86b-vdW": 6.09}, "highest saddle over the guest's own element, eV": {"r²SCAN": 6.6, "PBEsol": 6.44, "RPBE": 6.33, "optB86b-vdW": 6.23}, "directions": "That barrier is for travel within the (0 0 1) plane or any equivalent.", "migration barrier in all three dimensions (an upper bound), eV": {"r²SCAN": 5.68, "PBEsol": 5.87, "RPBE": 5.7, "optB86b-vdW": 5.72}, "agreement": "r²SCAN, PBEsol, RPBE and optB86b-vdW put the migration barrier from 0.14 to 0.22 eV, a spread of 42% of r²SCAN's value."}, "rates": {"about": "Each is log₁₀ of a rate in s⁻¹, as ν exp(−E/kT) with that functional's energy. ν is 3.3 THz, the frequency in a sine-shaped well of the limiting hop's r²SCAN height, length and mass. That leaves out the entropy and the number of equivalent hops, which can add two or more decades, and an error of 0.1 eV is 0.75 decades at 400 °C. Where the barrier is under a few kT, this law doesn't hold.", "one interstitial's passages over the highest saddle": {"100 °C": {"r²SCAN": 10.0, "PBEsol": 10.7, "RPBE": 9.5, "optB86b-vdW": 10.7}, "400 °C": {"r²SCAN": 11.1, "PBEsol": 11.5, "RPBE": 10.9, "optB86b-vdW": 11.5}, "800 °C": {"r²SCAN": 11.6, "PBEsol": 11.9, "RPBE": 11.5, "optB86b-vdW": 11.9}}}, "the lowest form, in r²SCAN": {"form": "The guest lies off the sites, 0.74 Å from the nearest. Empty or shared site: Al (0.7 Å from the guest). An atom of Al lies off the sites, 2.19 Å from the guest.", "guest's nearest atoms' distances, Å": {"Al": [2.19, 2.48, 2.5], "V": [2.48, 2.48]}, "guest's moment, μB": 0.0, "relaxation volume, Å³": 19.4, "atoms around the guest (x y z from it, Å)": "Al 1.88 -1.12 0.00; V -0.89 0.48 2.26; V -0.89 0.48 -2.26; Al -0.92 2.30 0.00; Al -2.46 -0.40 0.00; Al 2.07 2.11 0.00; Al -0.82 -2.88 0.00; V 2.11 0.44 2.16; V 2.11 0.44 -2.16; V 0.65 -2.09 2.16; V 0.65 -2.09 -2.16"}, "the highest saddle, in r²SCAN": {"on a hop in which": "the guest moves 1.41 Å and an atom of Al moves 1.25 Å", "guest's nearest atoms' distances, Å": {"Al": [2.21, 2.22, 2.31], "V": [2.67, 2.68, 2.75, 2.75, 2.85, 2.85]}, "guest's moment, μB": 0.0, "relaxation volume, Å³": 19.2, "atoms around the guest (x y z from it, Å)": "Al -0.60 2.13 0.00; Al 1.84 -1.23 0.00; Al -1.86 -1.38 0.00; V 1.40 0.66 -2.18; V 1.40 0.66 2.18; V -1.58 0.66 -2.16; V -1.58 0.66 2.16; V -0.08 -1.87 -2.14; V -0.08 -1.87 2.14; Al 2.77 1.49 0.00; C -0.09 -0.18 -3.23; C -0.09 -0.18 3.24; Al -3.11 1.40 0.00"}, "path": {"about": "Energies here are r²SCAN's with the quicker settings, over form A, which is the lowest with the final ones. These hops can be repeated without end, and each round advances the guest by 2.5 Å along [1 2 0] on average.", "forms": {"A": {"energy, eV": 0.0, "form": "The guest lies off the sites, 0.74 Å from the nearest. Empty or shared site: Al (0.7 Å from the guest). An atom of Al lies off the sites, 2.19 Å from the guest."}, "B": {"energy, eV": 0.18, "form": "The guest lies off the sites, 1.66 Å from the nearest."}}, "hops": [{"from": "A", "to": "B", "in which": "the guest moves 1.41 Å and an atom of Al moves 1.25 Å", "top, eV": 0.2}, {"from": "B", "to": "A", "in which": "the guest moves 1.41 Å and an atom of Al moves 1.25 Å", "top, eV": 0.2}]}, "run_times": ["r²SCAN relaxation of the perfect supercell, in our DFT code (128 atoms): 65 s on 16 vCPUs (AMD EPYC).", "r²SCAN single points at the full cutoff, on the fine mesh with a search for lower electronic states, and on the coarse mesh, in our DFT code (128 atoms): 1,558 s on 16 vCPUs (AMD EPYC).", "single points in PBEsol, RPBE, optB86b-vdW, in our DFT code (128 atoms): 207 s on 8 vCPUs (AMD EPYC).", "relaxations of a reference crystal or molecule in each functional, in our DFT code, 10 runs (1 to 8 atoms): 4 to 51 s each on 8 vCPUs (AMD EPYC, Intel Xeon).", "a search for forms and paths with the learned potential PET-OMat-S 1.0, which only proposes structures (129 atoms): 2,203 s on 8 vCPUs (AMD EPYC).", "a stretch of the search for the lowest path, which is many r²SCAN relaxations and elastic bands, in our DFT code (129 atoms): 341 s on one H100.", "r²SCAN single points at the full cutoff, on the fine mesh with a search for lower electronic states, and on the coarse mesh, in our DFT code, 8 runs (129 atoms): 53 to 112 s each on one H100.", "single points in PBEsol, RPBE, optB86b-vdW, in our DFT code (129 atoms): 121 s on one H100."]}